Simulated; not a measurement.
{"series": "The (001) films of RhSi (MnP type) with both faces ending in Si that, as cut, lies 0.93 Å above the next layer, of Rh", "what_changes": "the thickness", "about": "These values are gathered from the members' own records, and the series may have further members that aren't given here. A pair of members is compared in the methods that have both. The methods disagree on it if two put it in opposite orders, each by more than any stated margin, and it's otherwise too close to tell if one is within that margin. Signs are counted likewise. A percentage is null where the mean size is within the margin. Agreement between methods doesn't show that they're right.", "quantities": [{"quantity": "the ballistic conductance per area along [010], in 1/(fΩ m²)", "methods_and_checks": ["Plane-wave DFT in VASP, for perfect, free-standing cuts through the crystal, relaxed in r²SCAN in their shortest repeat, and scaled to each other method's lattice. PBEsol+SOC has spin–orbit coupling. Sizes are nominal. The ballistic conductance counts the open channels at 300 K, and isn't a resistivity. It hasn't been checked against measurements."], "members": [{"member": "0.32 nm, of Rh2Si2", "note": "The density hadn't fully settled in the relaxation's last step, so the structure and the moments that are listed with it are less sure. It has moments in r²SCAN, unlike the bulk in these runs. r²SCAN tends to overestimate a metal's moments, so they may be too large or spurious. The methods differ by over half on the largest moment, which is part of their spread.", "r²SCAN": 0.736, "PBEsol": 1.35, "RPBE": 1.05, "PBEsol+SOC": 1.28}, {"member": "0.64 nm, of Rh4Si4", "r²SCAN": 0.517, "PBEsol": 0.53, "RPBE": 0.492, "PBEsol+SOC": 0.526}, {"member": "1.28 nm, of Rh8Si8", "r²SCAN": 0.514, "PBEsol": 0.518, "RPBE": 0.504, "PBEsol+SOC": 0.511}, {"member": "1.91 nm, of Rh12Si12", "r²SCAN": 0.4, "PBEsol": 0.402, "RPBE": 0.393, "PBEsol+SOC": 0.398}], "agreement": {"margin": 0.01, "all methods": {"on_each_member's_sign": {"agree": 4, "disagree": 0}, "on_each_pair's_order": {"agree": 5, "disagree": 1}}, "PBEsol against r²SCAN": {"on_each_member's_sign": {"agree": 4, "disagree": 0}, "on_each_pair's_order": {"agree": 5, "disagree": 0, "too_close_to_tell": 1}, "mean_difference": 0.158, "mean_absolute_difference_as_percent_of_the_mean_size": 29.2, "mean_absolute_difference_in_changes_between_members_as_percent_of_their_mean_size": 182.5}, "RPBE against r²SCAN": {"on_each_member's_sign": {"agree": 4, "disagree": 0}, "on_each_pair's_order": {"agree": 5, "disagree": 0, "too_close_to_tell": 1}, "mean_difference": 0.068, "mean_absolute_difference_as_percent_of_the_mean_size": 16.4, "mean_absolute_difference_in_changes_between_members_as_percent_of_their_mean_size": 100.9}, "PBEsol+SOC against r²SCAN": {"on_each_member's_sign": {"agree": 4, "disagree": 0}, "on_each_pair's_order": {"agree": 5, "disagree": 0, "too_close_to_tell": 1}, "mean_difference": 0.137, "mean_absolute_difference_as_percent_of_the_mean_size": 25.7, "mean_absolute_difference_in_changes_between_members_as_percent_of_their_mean_size": 163.4}}}, {"quantity": "the ballistic conductance per area along [100], in 1/(fΩ m²)", "methods_and_checks": ["Plane-wave DFT in VASP, for perfect, free-standing cuts through the crystal, relaxed in r²SCAN in their shortest repeat, and scaled to each other method's lattice. PBEsol+SOC has spin–orbit coupling. Sizes are nominal. The ballistic conductance counts the open channels at 300 K, and isn't a resistivity. It hasn't been checked against measurements."], "members": [{"member": "0.32 nm, of Rh2Si2", "note": "The density hadn't fully settled in the relaxation's last step, so the structure and the moments that are listed with it are less sure. It has moments in r²SCAN, unlike the bulk in these runs. r²SCAN tends to overestimate a metal's moments, so they may be too large or spurious. The methods differ by over half on the largest moment, which is part of their spread.", "r²SCAN": 0.591, "PBEsol": 1.24, "RPBE": 0.886, "PBEsol+SOC": 1.17}, {"member": "0.64 nm, of Rh4Si4", "r²SCAN": 0.322, "PBEsol": 0.327, "RPBE": 0.32, "PBEsol+SOC": 0.321}, {"member": "1.28 nm, of Rh8Si8", "r²SCAN": 0.169, "PBEsol": 0.184, "RPBE": 0.184, "PBEsol+SOC": 0.175}, {"member": "1.91 nm, of Rh12Si12", "r²SCAN": 0.107, "PBEsol": 0.116, "RPBE": 0.121, "PBEsol+SOC": 0.109}], "agreement": {"margin": 0.004, "all methods": {"on_each_member's_sign": {"agree": 4, "disagree": 0}, "on_each_pair's_order": {"agree": 6, "disagree": 0}}, "PBEsol against r²SCAN": {"on_each_member's_sign": {"agree": 4, "disagree": 0}, "on_each_pair's_order": {"agree": 6, "disagree": 0}, "mean_difference": 0.17, "mean_absolute_difference_as_percent_of_the_mean_size": 57.0, "mean_absolute_difference_in_changes_between_members_as_percent_of_their_mean_size": 120.7}, "RPBE against r²SCAN": {"on_each_member's_sign": {"agree": 4, "disagree": 0}, "on_each_pair's_order": {"agree": 6, "disagree": 0}, "mean_difference": 0.0805, "mean_absolute_difference_as_percent_of_the_mean_size": 27.4, "mean_absolute_difference_in_changes_between_members_as_percent_of_their_mean_size": 55.6}, "PBEsol+SOC against r²SCAN": {"on_each_member's_sign": {"agree": 4, "disagree": 0}, "on_each_pair's_order": {"agree": 6, "disagree": 0}, "mean_difference": 0.146, "mean_absolute_difference_as_percent_of_the_mean_size": 49.5, "mean_absolute_difference_in_changes_between_members_as_percent_of_their_mean_size": 108.7}}}, {"quantity": "the excess energy over the bulk and any surplus element, for the nominal surface, as a mean of both faces, in J/m²", "methods_and_checks": ["Plane-wave DFT in VASP, for perfect, free-standing cuts through the crystal, relaxed in r²SCAN in their shortest repeat, and scaled to each other method's lattice. PBEsol+SOC has spin–orbit coupling. Sizes are nominal. The ballistic conductance counts the open channels at 300 K, and isn't a resistivity. It hasn't been checked against measurements."], "members": [{"member": "0.32 nm, of Rh2Si2", "note": "The density hadn't fully settled in the relaxation's last step, so the structure and the moments that are listed with it are less sure. It has moments in r²SCAN, unlike the bulk in these runs. r²SCAN tends to overestimate a metal's moments, so they may be too large or spurious. The methods differ by over half on the largest moment, which is part of their spread.", "r²SCAN": 2.26, "PBEsol": 2.41, "RPBE": 1.9}, {"member": "0.64 nm, of Rh4Si4", "r²SCAN": 2.23, "PBEsol": 2.36, "RPBE": 1.85}, {"member": "1.28 nm, of Rh8Si8", "r²SCAN": 2.26, "PBEsol": 2.38, "RPBE": 1.87}, {"member": "1.91 nm, of Rh12Si12", "r²SCAN": 2.24, "PBEsol": 2.37, "RPBE": 1.86}], "agreement": {"margin": 0.03, "all methods": {"on_each_member's_sign": {"agree": 4, "disagree": 0}, "on_each_pair's_order": {"agree": 0, "disagree": 0, "too_close_to_tell": 6}}, "PBEsol against r²SCAN": {"on_each_member's_sign": {"agree": 4, "disagree": 0}, "on_each_pair's_order": {"agree": 0, "disagree": 0, "too_close_to_tell": 6}, "mean_difference": 0.133, "mean_absolute_difference_as_percent_of_the_mean_size": 5.9, "mean_absolute_difference_in_changes_between_members_as_percent_of_their_mean_size": null}, "RPBE against r²SCAN": {"on_each_member's_sign": {"agree": 4, "disagree": 0}, "on_each_pair's_order": {"agree": 0, "disagree": 0, "too_close_to_tell": 6}, "mean_difference": -0.377, "mean_absolute_difference_as_percent_of_the_mean_size": 16.8, "mean_absolute_difference_in_changes_between_members_as_percent_of_their_mean_size": null}}}]}